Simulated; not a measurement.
{"material": "R-3m As(0001) on I-42d SiO₂(101)", "family": "metals on semiconductors and insulators", "design": {"substrate": "SiO2 I-42d", "film": "As", "fit": 1}, "method": "One abrupt interface between two stoichiometric slabs in vacuum, at 0 K, with the film strained to the substrate. Indices are on the axes of each space group's standard setting. Each crystal was relaxed beforehand in r²SCAN+rVV10 in VASP. The learned potential PET-MAD ranked its faces and endings, and with D3 chose the arrangement, and but for magnetic metals and some other magnets set the film's thinning and inner displacements and each slab's far face, which DFT holds as they are. r²SCAN+rVV10 in our DFT code (PAW, 480 eV, dipole correction) relaxed up to 6 Å on each side of the interface, and the same atoms of each slab alone, for up to three pairs of endings. The values are those of the pair with the highest work of separation less the cost of its two cuts, which is the potential's. That pair's bare substrate is then looked up in a table, made once beforehand, of the slabs that this library's calculations relaxed for the same cut of that face. The lowest in the same cell and on the same k-mesh is taken, unless one on another mesh, or in a smaller cell that tiles this one, is clearly lower. Any with more paired anions is passed over. The table's slab is run as it stands, in this cell and on this k-mesh, and here it's 1.31 J/m² lower than the search's own. So the work of separation, the substrate's bare levels and the dipole are that slab's. The bare film is the search's own, and may not be its lowest. The film is then joined to that slab again, as it is wherever under 0.5 J/m² of work is left. On that build the new cell ends 0.41 J/m² below the first, so it's reported, and its positions from the learned potential are that placing's. The single points of both bare slabs are then that build's too, as are the bulk runs that line the slabs up. HSE06's edges are from an earlier build, and keep the places that they have there against the middle of r²SCAN+rVV10's gap. Band edges are those of the unstrained bulk crystals in HSE06, plus any spin–orbit shift, lined up by the atoms' potentials in each slab's middle, and followed to the interface along any field there.", "check_against_measurements": {"summary": "The barriers were compared with published measurements on 249 pairs, whatever face was measured and with a pair's two barriers related by its measured gap, and were 0.45 eV off for electrons and 0.53 for holes (root mean square), with the largest misses on wide gaps. Their differences between two substrates under one metal beat predicting none, though for electrons only narrowly without the gaps of over 5 eV, but those between two metals on one substrate didn't: they were 0.44 eV off against 0.38, though 70% of those measured at 0.2 eV or more had the right sign. The works were compared with those of 62 pairs, mostly from liquid drops on ceramics or glass and then raised by 28% (the median by which the solid metals' calculated surface energies exceed their liquids' measured surface tensions), and were 0.76 J/m² too high on average, most of all on nitrides, SiC and diamond, and their differences were worse than predicting none (1.04 against 0.54 J/m²). The dipole is unchecked. Where two metals' barriers were calculated to differ by 0.65 eV or more, the measured difference was typically a third of that, so a ranking of metals is the calculation's, and may not hold in real contacts. The 25 electron barriers that were calculated at 0.6 eV or less, with 1.5 eV or more for holes, were 0.5 eV too low on average. About a fifth of the library was added after this comparison: most of its magnets, ordered alloys and semimetals, every crystal of over 24 atoms, and those with Pr, Nd or a noble gas. Eleven electron barriers with those metals, seven of them Cr's, were then 0.77 eV off, or 0.43 without Cr on BN, which was 2.2 eV too low. Three more were stopped unfinished.", "properties": {"electron barrier": {"bar": "missed, with an error in a change of substrate of 0.63 eV, against a bar of 0.40 and 1.31 for predicting no change", "least_change_taken_as_resolved": "0.65 eV"}, "hole barrier": {"bar": "missed, with an error in a change of substrate of 0.80 eV, against a bar of 0.40 and 1.71 for predicting no change", "least_change_taken_as_resolved": "0.8 eV"}}, "failed": {"a barrier's change between two metals on one substrate": "an error of 0.44 eV, against a bar of 0.40 and 0.38 for predicting no change", "work of separation": "an error in a change of 1.04 J/m², against a bar of 0.45 and 0.54 for predicting no change"}}, "known_limit": "Against measurements of liquid metals on crystals with a gap, this method's works of separation did worse than predicting no change. They are those of ideal, clean faces, and can be many times the measured ones, above all on diamond, SiC and nitrides. Our DFT code often warns that a k-mesh, which is shifted off Γ, lacks the crystal's symmetry. For 107 bulk crystals with that warning, the HSE06 gaps were within 0.1 eV of VASP's. Its effect on the slabs is untested.", "warnings": ["Nothing tests how far the two crystals would react in time, or whether this interface could be grown. Other faces, endings or oxygen contents can give very different values."], "caution": "Some of these results are doubtful; see the notes after them.", "substrate": {"formula": "SiO2", "space_group": "I-42d", "lattice_lengths_A": [4.886, 4.886, 7.298], "face": "(101)", "cells_in_the_ending": 2, "outer_planes_before_relaxing": "O, Si₂O₂ at 1.6 Å, O₂ at 2.0 Å, Si₂O₂ at 2.5 Å", "on_the_relaxed_bare_face": "each element's outermost atom lies at a depth of 0.0 Å for O and 1.1 Å for Si", "hse06_gap_eV": 7.83, "r2scan_rvv10_gap_without_spin_orbit_coupling_eV": 6.54, "spin_orbit_coupling_included": false, "bare_ionisation_energy_eV": 9.96, "bare_electron_affinity_eV": 2.13}, "film": {"formula": "As", "space_group": "R-3m", "lattice_lengths_A": [3.765, 3.765, 10.711], "face": "(0001)", "cells_in_the_ending": 1, "outer_planes_before_relaxing": "As, As at 1.3 Å", "note": "The lattice lengths are the unstrained crystal's, and the bare levels the strained film's.", "bare_work_function_eV": 4.48}, "fit": "7 cells of As(0001) on 4 of SiO₂(101), with [5-4-10] along [010], in 85.8 Å² and 176 atoms; the film is strained by +1.8% and −1.9% in the plane and +0.6% along its normal", "values": {"electron_barrier_eV": 2.26, "hole_barrier_eV": 5.57, "work_of_separation_J_per_m2": 0.17, "shortest_distance_across_A": 3.03, "interface_dipole_eV": 0.1}, "standard_errors": {}, "definitions": {"electron_barrier_eV": "The substrate's conduction edge less the Fermi level.", "hole_barrier_eV": "The Fermi level less the substrate's valence edge.", "work_of_separation_J_per_m2": "The energy to part the interface into two relaxed slabs, with the film still strained.", "shortest_distance_across_A": "The shortest distance between an atom of the substrate and one of the film.", "interface_dipole_eV": "How far joining raises the film's levels against the substrate's, from where a common vacuum level puts them."}, "search": ["the learned potential PET-MAD, with D3's dispersion, relaxed 64 placings of 2 pairs of endings, and has a work of separation of 1.15 J/m² for the first joined cell, against its own bare slabs", "SiO₂(101) is made neutral by a partly filled outer plane, and ends, before relaxing and in 2 cells of its face, in O, Si₂O₂ at 1.6 Å, O₂ at 2.0 Å, Si₂O₂ at 2.5 Å", "As ends, before relaxing and in one cell of its face, in As, As at 1.3 Å"], "other_endings": ["with SiO₂ ending in O, O at 0.4 Å, Si₂O at 0.9 Å, O₂ at 2.5 Å, the search's own cells rank 0.19 J/m² behind in the same DFT, and that pair was taken no further"], "bonding": "shortest distance across 3.03 Å (As–O, the film's atom first); contacts within 1.17 times their covalent radii and 0.7 Å of both atoms' shortest: none", "structure": {"cell_A": [[-9.771, 0.0, 0.0], [-4.886, -8.782, 0.0], [0.0, 0.0, 48.0]], "symbols": "O Si Si O O O O O O Si Si O O Si Si O O O O O O Si Si O O Si Si O O O O O O Si Si O O Si Si O O O O O O Si Si O O Si Si O O O O O O Si Si O O Si Si O O O O O O Si Si O O Si Si O O O O O O Si Si O O Si Si O O O O O O Si Si O O Si Si O O O O O O Si Si O O Si Si O O O O O O Si Si O As As As As As As As As As As As As As As As As As As As As As As As As As As As As As As As As As As As As As As As As As As As As As As As As As As As As As As As As", "substrate_atoms": 120, "positions_from_the_learned_potential_A": [[-6.8, -6.27, 6.8], [-10.04, -2.19, 8.85], [-7.37, -6.56, 8.19], [-6.22, -3.24, 8.4], [-8.61, -7.64, 8.37], [-8.03, -5.21, 8.98], [-5.52, -0.69, 8.89], [-8.59, -2.63, 9.23], [-6.24, -7.03, 9.34], [-7.44, -3.81, 9.37], [-4.94, -7.94, 9.35], [-6.82, -3.65, 10.85], [-9.27, -8.12, 10.86], [-9.77, -8.15, 12.39], [-7.33, -3.76, 12.39], [-6.11, -0.42, 12.46], [-8.55, -4.81, 12.46], [-7.86, -2.32, 12.9], [-5.41, -6.72, 12.9], [-8.55, -8.62, 13.34], [-6.11, -4.23, 13.34], [-7.33, -0.89, 13.41], [-4.89, -5.28, 13.41], [-6.8, -0.97, 14.93], [-9.24, -5.36, 14.93], [-9.77, -5.44, 16.45], [-7.33, -1.04, 16.45], [-6.11, -6.49, 16.52], [-8.55, -2.1, 16.52], [-7.86, -8.39, 16.96], [-5.41, -4.0, 16.96], [-8.55, -5.9, 17.4], [-6.11, -1.51, 17.4], [-7.33, -6.95, 17.47], [-4.89, -2.56, 17.47], [-6.8, -7.03, 18.99], [-9.24, -2.64, 18.99], [-9.77, -2.72, 20.51], [-7.33, -7.11, 20.51], [-6.11, -3.77, 20.58], [-8.55, -8.16, 20.58], [-7.86, -5.67, 21.02], [-5.41, -1.28, 21.02], [-8.56, -3.19, 21.46], [-6.09, -7.57, 21.46], [-7.32, -4.22, 21.54], [-4.89, -8.64, 21.54], [-6.75, -4.03, 23.04], [-4.44, -0.12, 23.06], [-4.25, -1.07, 24.36], [-7.1, -5.8, 25.57], [-5.3, -2.29, 24.53], [-8.0, -6.48, 24.34], [-6.95, -4.18, 25.54], [-14.04, -8.72, 25.55], [-7.73, -1.85, 24.33], [-5.64, -6.47, 25.7], [-6.7, -3.08, 24.36], [-4.17, -7.1, 25.57], [-8.17, -6.39, 26.69], [-11.68, -6.27, 6.8], [-5.15, -2.19, 8.85], [-12.25, -6.56, 8.19], [-11.11, -3.24, 8.4], [-13.49, -7.64, 8.37], [-3.14, -5.21, 8.98], [-0.63, -0.69, 8.89], [-3.71, -2.63, 9.23], [-11.12, -7.03, 9.34], [-2.56, -3.81, 9.37], [-9.82, -7.94, 9.35], [-11.7, -3.65, 10.85], [-14.15, -8.12, 10.86], [-4.89, -8.15, 12.39], [-2.44, -3.76, 12.39], [-1.22, -0.42, 12.46], [-3.66, -4.81, 12.46], [-2.97, -2.32, 12.9], [-10.3, -6.72, 12.9], [-13.44, -8.62, 13.34], [-10.99, -4.23, 13.34], [-2.44, -0.89, 13.41], [-9.77, -5.28, 13.41], [-1.92, -0.97, 14.93], [-4.36, -5.36, 14.93], [-4.89, -5.44, 16.45], [-2.44, -1.04, 16.45], [-10.99, -6.49, 16.52], [-3.66, -2.1, 16.52], [-12.74, -8.39, 16.96], [-10.3, -4.0, 16.96], [-3.66, -5.9, 17.4], [-1.22, -1.51, 17.4], [-12.21, -6.95, 17.47], [-9.77, -2.56, 17.47], [-11.69, -7.03, 18.99], [-4.36, -2.64, 18.99], [-4.89, -2.72, 20.51], [-12.21, -7.11, 20.51], [-10.99, -3.77, 20.58], [-13.44, -8.16, 20.58], [-12.74, -5.67, 21.02], [-10.3, -1.28, 21.02], [-3.68, -3.18, 21.46], [-10.98, -7.57, 21.46], [-2.44, -4.21, 21.53], [-9.77, -8.64, 21.53], [-11.64, -4.03, 23.04], [-9.31, -0.13, 23.05], [-9.14, -1.06, 24.36], [-11.98, -5.79, 25.47], [-10.19, -2.28, 24.53], [-13.06, -6.39, 24.35], [-11.85, -4.17, 25.54], [-9.16, -8.72, 25.55], [-2.85, -1.84, 24.32], [-10.53, -6.46, 25.33], [-1.82, -3.07, 24.36], [-9.06, -7.1, 25.47], [-12.88, -6.48, 26.69], [-8.28, -6.92, 41.2], [-2.71, -0.22, 39.91], [-2.05, -2.28, 37.6], [-8.35, -6.87, 36.32], [-2.75, -0.18, 34.01], [-2.07, -2.27, 32.73], [-8.39, -6.82, 30.43], [-2.82, -0.13, 29.13], [-4.09, -1.9, 41.2], [-3.41, -3.98, 39.91], [-12.52, -6.04, 37.6], [-4.16, -1.85, 36.32], [-3.45, -3.94, 34.01], [-12.54, -6.03, 32.73], [-4.21, -1.81, 30.43], [-3.52, -3.89, 29.13], [-11.77, -8.17, 41.2], [-6.2, -1.48, 39.91], [-5.54, -3.53, 37.6], [-11.84, -8.12, 36.32], [-6.24, -1.43, 34.01], [-5.56, -3.52, 32.73], [-11.88, -8.08, 30.43], [-6.31, -1.38, 29.14], [-7.58, -3.15, 41.2], [-6.9, -5.24, 39.91], [-6.24, -7.29, 37.6], [-7.65, -3.11, 36.32], [-6.94, -5.2, 34.01], [-6.26, -7.28, 32.73], [-7.7, -3.06, 30.43], [-7.01, -5.15, 29.13], [-0.6, -0.65, 41.2], [-9.69, -2.73, 39.91], [-9.03, -4.78, 37.6], [-0.67, -0.6, 36.32], [-9.73, -2.69, 34.01], [-9.05, -4.77, 32.73], [-0.72, -0.55, 30.43], [-9.8, -2.64, 29.13], [-11.07, -4.41, 41.2], [-10.39, -6.49, 39.91], [-9.73, -8.55, 37.6], [-11.14, -4.36, 36.32], [-10.43, -6.45, 34.01], [-9.75, -8.54, 32.73], [-11.19, -4.32, 30.43], [-10.5, -6.4, 29.13], [-4.79, -5.66, 41.2], [-13.87, -7.75, 39.91], [-8.33, -1.02, 37.6], [-4.86, -5.62, 36.32], [-13.92, -7.71, 34.01], [-8.35, -1.01, 32.73], [-4.9, -5.57, 30.43], [-13.99, -7.66, 29.13]], "relaxed_positions_A": [[-6.8, -6.27, 6.8], [-10.04, -2.19, 8.85], [-7.37, -6.56, 8.19], [-6.22, -3.24, 8.4], [-8.61, -7.64, 8.37], [-8.03, -5.21, 8.98], [-5.52, -0.69, 8.89], [-8.59, -2.63, 9.23], [-6.24, -7.03, 9.34], [-7.44, -3.81, 9.37], [-4.94, -7.94, 9.35], [-6.82, -3.65, 10.85], [-9.27, -8.12, 10.86], [-9.77, -8.15, 12.39], [-7.33, -3.76, 12.39], [-6.11, -0.42, 12.46], [-8.55, -4.81, 12.46], [-7.86, -2.32, 12.9], [-5.41, -6.72, 12.9], [-8.55, -8.62, 13.34], [-6.11, -4.23, 13.34], [-7.33, -0.89, 13.41], [-4.89, -5.28, 13.41], [-6.8, -0.97, 14.93], [-9.24, -5.36, 14.93], [-9.77, -5.44, 16.45], [-7.33, -1.04, 16.45], [-6.11, -6.49, 16.52], [-8.55, -2.1, 16.52], [-7.86, -8.39, 16.96], [-5.41, -4.0, 16.96], [-8.55, -5.9, 17.4], [-6.11, -1.51, 17.4], [-7.33, -6.95, 17.47], [-4.89, -2.56, 17.47], [-6.8, -7.03, 18.99], [-9.24, -2.64, 18.99], [-9.77, -2.72, 20.51], [-7.33, -7.11, 20.51], [-6.11, -3.77, 20.58], [-8.55, -8.16, 20.58], [-7.86, -5.67, 21.02], [-5.41, -1.28, 21.02], [-8.56, -3.18, 21.46], [-6.09, -7.57, 21.46], [-7.33, -4.22, 21.54], [-4.88, -8.64, 21.54], [-6.76, -4.04, 23.04], [-4.44, -0.14, 23.06], [-4.26, -1.09, 24.36], [-7.1, -5.81, 25.58], [-5.29, -2.32, 24.52], [-7.97, -6.52, 24.34], [-6.97, -4.19, 25.54], [-14.04, -8.73, 25.55], [-7.73, -1.85, 24.33], [-5.64, -6.47, 25.74], [-6.71, -3.1, 24.36], [-4.17, -7.1, 25.59], [-8.2, -6.42, 26.66], [-11.68, -6.27, 6.8], [-5.15, -2.19, 8.85], [-12.25, -6.56, 8.19], [-11.11, -3.24, 8.4], [-13.49, -7.64, 8.37], [-3.14, -5.21, 8.98], [-0.63, -0.69, 8.89], [-3.71, -2.63, 9.23], [-11.12, -7.03, 9.34], [-2.56, -3.81, 9.37], [-9.82, -7.94, 9.35], [-11.7, -3.65, 10.85], [-14.15, -8.12, 10.86], [-4.89, -8.15, 12.39], [-2.44, -3.76, 12.39], [-1.22, -0.42, 12.46], [-3.66, -4.81, 12.46], [-2.97, -2.32, 12.9], [-10.3, -6.72, 12.9], [-13.44, -8.62, 13.34], [-10.99, -4.23, 13.34], [-2.44, -0.89, 13.41], [-9.77, -5.28, 13.41], [-1.92, -0.97, 14.93], [-4.36, -5.36, 14.93], [-4.89, -5.44, 16.45], [-2.44, -1.04, 16.45], [-10.99, -6.49, 16.52], [-3.66, -2.1, 16.52], [-12.74, -8.39, 16.96], [-10.3, -4.0, 16.96], [-3.66, -5.9, 17.4], [-1.22, -1.51, 17.4], [-12.21, -6.95, 17.47], [-9.77, -2.56, 17.47], [-11.69, -7.03, 18.99], [-4.36, -2.64, 18.99], [-4.89, -2.72, 20.51], [-12.21, -7.11, 20.51], [-10.99, -3.77, 20.58], [-13.44, -8.16, 20.58], [-12.74, -5.67, 21.02], [-10.3, -1.28, 21.02], [-3.68, -3.18, 21.46], [-10.98, -7.57, 21.46], [-2.44, -4.22, 21.53], [-9.77, -8.64, 21.54], [-11.64, -4.04, 23.04], [-9.31, -0.13, 23.06], [-9.13, -1.07, 24.37], [-11.97, -5.8, 25.44], [-10.18, -2.29, 24.52], [-13.08, -6.39, 24.35], [-11.82, -4.18, 25.53], [-9.17, -8.74, 25.54], [-2.84, -1.85, 24.32], [-10.52, -6.48, 25.23], [-1.81, -3.08, 24.35], [-9.07, -7.12, 25.43], [-12.84, -6.48, 26.67], [-8.27, -6.96, 41.22], [-2.7, -0.26, 39.92], [-2.04, -2.31, 37.61], [-8.34, -6.91, 36.34], [-2.74, -0.22, 34.03], [-2.06, -2.31, 32.75], [-8.41, -6.81, 30.4], [-2.82, -0.13, 29.12], [-4.08, -1.94, 41.22], [-3.39, -4.02, 39.92], [-12.51, -6.08, 37.61], [-4.15, -1.89, 36.34], [-3.44, -3.98, 34.03], [-12.53, -6.07, 32.75], [-4.23, -1.8, 30.4], [-3.55, -3.88, 29.11], [-11.76, -8.21, 41.22], [-6.19, -1.51, 39.92], [-5.53, -3.57, 37.61], [-11.83, -8.16, 36.34], [-6.23, -1.47, 34.03], [-5.55, -3.56, 32.75], [-11.9, -8.07, 30.39], [-6.33, -1.38, 29.1], [-7.57, -3.19, 41.22], [-6.88, -5.28, 39.92], [-6.23, -7.33, 37.61], [-7.64, -3.14, 36.34], [-6.93, -5.23, 34.03], [-6.25, -7.32, 32.75], [-7.71, -3.03, 30.43], [-7.0, -5.11, 29.17], [-0.59, -0.68, 41.22], [-9.68, -2.77, 39.92], [-9.02, -4.82, 37.61], [-0.66, -0.63, 36.34], [-9.72, -2.73, 34.03], [-9.04, -4.81, 32.75], [-0.76, -0.57, 30.47], [-9.82, -2.62, 29.12], [-11.06, -4.45, 41.22], [-10.37, -6.53, 39.92], [-9.72, -8.59, 37.61], [-11.13, -4.4, 36.34], [-10.42, -6.49, 34.03], [-9.74, -8.58, 32.75], [-11.21, -4.31, 30.39], [-10.51, -6.4, 29.1], [-4.78, -5.7, 41.22], [-13.86, -7.79, 39.92], [-8.32, -1.06, 37.61], [-4.85, -5.65, 36.34], [-13.91, -7.74, 34.03], [-8.34, -1.05, 32.75], [-4.91, -5.55, 30.46], [-14.06, -7.68, 29.18]], "largest_force_eV_per_A": 0.014}, "notes_on_the_results": {"warnings": ["The slab of SiO₂ carries a field, by which its levels are put 0.13 eV higher at the interface than in its middle. The values are less sure for that.", "Alone, the slab of SiO₂ has states deep in its gap, as a face that isn't fully reconstructed does. Its bare levels, the dipole and the work may therefore be far from a real surface's, and so may the line-up where the crystals hardly bond.", "The joined cell has rearranged, moving an atom of Si in SiO₂ by 2.1 Å, and another search could end elsewhere.", "Alone, the slab of SiO₂ has rearranged, moving an atom of Si by 2.1 Å, much as in the joined cell. Its bare levels are that slab's, and the work is measured against it.", "The comparison with measurements had each search's own bare slabs and joined cell, so it doesn't test a work that is found this way."]}, "run_times": ["structure search with the learned potential PET-MAD and D3 (176 atoms): 534 s on 16 vCPUs (AMD EPYC).", "r²SCAN+rVV10 potentials and edges of a bulk crystal in our DFT code (6 atoms): 6 s on 16 vCPUs (AMD EPYC).", "HSE06 band edges of a bulk crystal in our DFT code (6 atoms): 8 s on 16 vCPUs (AMD EPYC).", "r²SCAN+rVV10 relaxation of a slab in our DFT code, 5 runs (56 to 176 atoms): 25 to 663 s each on 16 vCPUs (AMD EPYC).", "r²SCAN+rVV10 single point of a slab in our DFT code, 5 runs (56 to 176 atoms): 62 to 942 s each on 16 vCPUs (AMD EPYC, Intel Xeon).", "r²SCAN+rVV10 single point of the table's slab in our DFT code (120 atoms): 138 s on 16 vCPUs (AMD EPYC).", "r²SCAN+rVV10 single point of a slab in our DFT code, 3 runs (120 to 176 atoms): 104 to 396 s each on 16 vCPUs (Intel Xeon).", "r²SCAN+rVV10 single point of a slab in our DFT code (56 atoms): 318 s on 8 vCPUs (Intel Xeon).", "potentials and band edges of a bulk crystal in our DFT code, in r²SCAN+rVV10 (6 atoms): 9 s on 16 vCPUs (AMD EPYC).", "search of a film's placings with the learned potential PET-MAD and D3 (176 atoms): 121 s on 16 vCPUs (Intel Xeon).", "r²SCAN+rVV10 relaxation of a slab in our DFT code (176 atoms): 402 s on 16 vCPUs (Intel Xeon).", "HSE06 band edges of SiO₂, at listed points and over the zone, in our DFT code (6 atoms): 9 s on 16 vCPUs (AMD EPYC)."]}